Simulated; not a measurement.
{"property": "ideal compressive strength", "host": "LiTaO3", "host_structure": "LiNbO3-type", "load": "compression along [0 0 0 1]", "series": ["Ideal strengths of LiNbO3-type LiTaO3", "The ideal strength of LiNbO3-type crystals in compression along [0 0 0 1]"], "definition": "The crystal is shortened along [0 0 0 1], which is z, with its atoms and the other five stresses relaxed. The stress and strain along z count as positive in compression. The x axis is along [2 -1 -1 0]. The ideal strength is the first peak of the true stress against the engineering strain, along a path that keeps the cell's periodicity and the symmetry that the load leaves. It is an upper bound for a crystal with no defects, and real ones usually fail far below it.", "method": "r²SCAN, PBEsol and RPBE each relaxed the crystal and followed its own path, in VASP 6.6.1 (a patched build), in a cell of 10 atoms with 200 k-points and Gaussian smearing of 0.07 eV. All values are from plane waves to 600 eV and the PAW datasets Li_sv_GW, Ta_sv_GW and O_GW_new. Stresses were corrected for the basis's Pulay stress. An optimiser of ours relaxed whatever the load's symmetry leaves free, until what was left should change the stress by about 1% or 0.02 GPa, though a point, even the peak, can be some 6% high where the crystal is about to give way. A fall of under 2% or 0.03 GPa isn't counted as a peak. The peak is the highest calculated point, so its strain can be off by half a step, and its stress can be about 2% low. The runs had no spin. r²SCAN's path was tested near its highest stress, and further back if it was unstable there. The test took the phonons by finite displacements (Phonopy), at the 2 wavevectors of a supercell of 20 atoms with 32 k-points, and long waves in every direction from the elastic constants under that stress. It misses instabilities at other wavevectors, and any that has healed by that strain. Wavevectors are in the conventional cell's reciprocal vectors. A long wave's stiffness isn't given where a phonon at Γ is imaginary. Gaps are those on the k-mesh. There is no spin–orbit coupling, zero-point motion or temperature.", "known_errors": "Values of this sort haven't been checked against measurements. In a sample of cases, a finer k-mesh with less smearing moved most peaks by under 1%, but several metals' by up to 7%. Where a curve pauses, the mesh can also decide whether that pause counts as the first peak, and so change the value severalfold. Single points in a second code, our DFT code, on the same structures gave most peak stresses within 2%, and all over 1 GPa within 6%.", "peak_stress_GPa": {"r2SCAN": null, "PBEsol": null, "RPBE": null}, "agreement": "Fewer than two methods gave a value.", "strain_at_the_peak_percent": {"r2SCAN": null, "PBEsol": null, "RPBE": null}, "how_the_path_ends": {"r2SCAN": "The stress hadn't clearly fallen at a strain of 30.0%, where the path was ended. Its highest was 64.6 GPa.", "PBEsol": "The stress hadn't clearly fallen at a strain of 30.0%, where the path was ended. Its highest was 58.7 GPa.", "RPBE": "The stress hadn't clearly fallen at a strain of 30.0%, where the path was ended. Its highest was 64.7 GPa."}, "earlier_instability": "In r²SCAN the path becomes unstable at about 13.2% strain and 31.3 GPa, which is 48% of its highest stress, by a long elastic wave that runs along about (0, -0.3, 1) in x, y and z and moves the atoms along (-1, 0, 0). Beyond that the crystal would leave this path. It may fail there, or turn into a less symmetric form that carries more, which wasn't followed.", "unstrained_crystal": {"space_group": "R3c (161)", "conventional_cell_to_which_the_indices_refer": {"r2SCAN": {"a_ang": 5.136, "c_ang": 13.798, "gamma": 120.0}, "PBEsol": {"a_ang": 5.143, "c_ang": 13.776, "gamma": 120.0}, "RPBE": {"a_ang": 5.247, "c_ang": 14.043, "gamma": 120.0}}, "modulus_under_this_load_from_the_elastic_constants_r2SCAN_GPa": 239, "the_same_from_a_parabola_through_the_path's_first_three_points_r2SCAN_GPa": 237, "structure_r2SCAN": {"cell_ang": [[2.568, 1.483, 4.599], [-2.568, 1.483, 4.599], [0.0, -2.965, 4.599]], "atoms_ang": ["Li 0.000 0.000 3.855", "Li 0.000 0.000 10.754", "Ta 0.000 0.000 -0.057", "Ta 0.000 0.000 6.842", "O -0.642 -1.436 5.500", "O 1.565 0.162 5.500", "O -0.922 1.274 5.500", "O -1.646 -0.208 7.799", "O 0.642 1.529 7.799", "O 1.003 -1.321 7.799"]}}, "path_r2SCAN": {"columns": ["strain_percent", "stress_GPa", "energy_meV_per_atom", "volume_change_percent", "strain_along_x_percent", "strain_along_y_percent", "the_Ta–O_bond_that_stretches_most_ang", "gap_eV"], "rows": ["0.0 | 0.01 | 0.0 | 0.0 | 0.0 | 0.0 | 2.068 | 4.34", "0.8 | 1.9 | 0.5 | -0.3 | 0.3 | 0.3 | 2.062 | 4.35", "2.0 | 4.75 | 3.2 | -0.8 | 0.6 | 0.6 | 2.055 | 4.38", "4.0 | 9.56 | 12.7 | -1.6 | 1.2 | 1.2 | 2.043 | 4.38", "6.0 | 14.2 | 28.8 | -2.4 | 1.9 | 1.9 | 2.033 | 4.33", "8.0 | 18.9 | 51.6 | -3.2 | 2.6 | 2.6 | 2.026 | 4.13", "10.0 | 23.6 | 81.3 | -4.0 | 3.3 | 3.3 | 2.02 | 3.92", "12.0 | 28.4 | 118.0 | -4.9 | 4.0 | 4.0 | 2.015 | 3.72", "14.0 | 33.3 | 162.1 | -5.9 | 4.6 | 4.6 | 2.012 | 3.55", "16.0 | 38.2 | 213.7 | -7.0 | 5.2 | 5.2 | 2.009 | 3.37", "18.0 | 42.9 | 272.9 | -8.2 | 5.8 | 5.8 | 2.009 | 3.24", "20.0 | 47.5 | 339.4 | -9.7 | 6.2 | 6.2 | 2.011 | 3.12", "22.0 | 51.7 | 412.7 | -11.8 | 6.3 | 6.3 | 2.019 | 3.08", "24.0 | 55.3 | 492.4 | -14.4 | 6.1 | 6.1 | 2.034 | 3.12", "26.0 | 58.4 | 576.9 | -16.7 | 6.1 | 6.1 | 2.051 | 2.91", "28.0 | 61.6 | 665.2 | -19.3 | 5.8 | 5.8 | 2.07 | 2.37", "28.5 | 61.9 | 687.6 | -20.1 | 5.7 | 5.7 | 2.084 | 2.13", "29.0 | 62.7 | 710.3 | -20.7 | 5.7 | 5.7 | 2.091 | 1.95", "29.5 | 63.3 | 733.0 | -21.4 | 5.6 | 5.6 | 2.102 | 1.74", "30.0 | 64.6 | 756.2 | -21.9 | 5.6 | 5.6 | 2.105 | 1.6"]}, "tests_of_stability_r2SCAN": {"columns": ["strain_percent", "lowest_phonon", "stiffness_of_the_softest_long_wave_GPa"], "rows": ["12.0 | 3.01 THz at Γ | 59.7", "14.0 | 1.76 THz at Γ | -43.7", "16.0 | 0.88i THz at Γ | –", "18.0 | 2.18i THz at Γ | –", "20.0 | 2.22i THz at Γ | –", "29.0 | 3.56i THz at Γ | –"]}, "path_PBEsol_strain_percent_and_stress_GPa": "0.0 -0.01; 0.8 1.78; 2.0 4.44; 4.0 8.87; 6.0 13.3; 8.0 17.6; 10.0 22.1; 12.0 26.5; 14.0 31.0; 16.0 35.6; 18.0 39.7; 20.0 43.6; 22.0 47.4; 24.0 50.7; 26.0 54.2; 28.0 56.5; 30.0 58.7", "path_RPBE_strain_percent_and_stress_GPa": "0.0 0.03; 0.8 1.63; 2.0 4.11; 4.0 8.29; 6.0 12.4; 8.0 16.8; 10.0 20.9; 12.0 25.4; 14.0 29.8; 16.0 34.6; 18.0 39.3; 20.0 44.1; 22.0 48.4; 24.0 52.9; 26.0 56.9; 28.0 60.7; 30.0 64.7", "at_the_highest_stress_r2SCAN": {"space_group": "R3c (161)", "stresses_xx_yy_zz_yz_xz_xy_GPa_tension_positive": [-0.19, -0.19, -64.6, 0.0, 0.0, 0.0], "bonds_in_the_cell_with_their_lengths_unstrained_and_here_ang": ["6 Ta–O: 2.07 to 2.11", "6 Ta–O: 1.92 to 1.94", "6 Li–O: 2.03 to 1.97", "6 Li–O: 2.28 to 1.93"], "structure": {"cell_ang": [[2.712, 1.566, 3.219], [-2.712, 1.566, 3.219], [0.0, -3.131, 3.219]], "atoms_ang": ["Li 0.000 0.000 2.712", "Li 0.000 0.000 7.541", "Ta 0.000 0.000 0.256", "Ta 0.000 0.000 5.085", "O -0.831 -1.397 3.746", "O 1.625 -0.021 3.746", "O -0.794 1.418 3.746", "O -1.918 -0.148 5.356", "O 0.831 1.734 5.356", "O 1.087 -1.587 5.356"]}}, "run_times": ["r²SCAN relaxation of the crystal, in VASP (10 atoms): 512 s on 32 vCPUs (AMD EPYC).", "r²SCAN relaxations along the path, in VASP, 2 runs (10 atoms): 241 to 1,245 s each on 32 vCPUs (AMD EPYC).", "HSE06 single point at the peak, in VASP (10 atoms): 366 s on 32 vCPUs (AMD EPYC).", "r²SCAN single point at the peak, in VASP (10 atoms): 18 s on 32 vCPUs (AMD EPYC).", "r²SCAN phonons and stiffness of the unstrained crystal, in VASP (20 atoms): 1,441 s on 32 vCPUs (AMD EPYC).", "r²SCAN phonons and stiffness of the strained crystal, in VASP, 6 runs (20 atoms): 870 to 1,737 s each on 32 vCPUs (AMD EPYC).", "PBEsol relaxation of the crystal, in VASP (10 atoms): 180 s on 32 vCPUs (AMD EPYC).", "PBEsol relaxations along the path, in VASP (10 atoms): 830 s on 32 vCPUs (AMD EPYC).", "RPBE relaxation of the crystal, in VASP (10 atoms): 203 s on 32 vCPUs (AMD EPYC).", "RPBE relaxations along the path, in VASP (10 atoms): 605 s on 32 vCPUs (AMD EPYC)."]}